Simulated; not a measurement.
{"formula": "Fr2CdFe(CN)6", "space_group": "Fm-3m", "property": "effective masses", "method": {"name": "r²SCAN without spin–orbit coupling or phonons, as the bare bands' conductivity masses, averaged over each edge's carriers at 300 K", "program": "The DFT code and BoltzTraP2 26.3.1"}, "notes": ["The distance to the next band is the least at one k-point, among the states within 0.1 eV of the edge.", "Spin–orbit coupling on its heavy atoms can change the masses markedly.", "The remaining notes are on the crystal's structure and ground state.", "Nearly all the compounds of Fr from which the hull is built are copies of like elements' compounds, so a missing competing phase is likelier than usual.", "The gap in r²SCAN is typically 20 to 30% too narrow, by our tests."], "caution": "Some of these results are doubtful; see the notes after them.", "values": {"electron_mass_mₑ": 0.63, "electron_density_of_states_mass_mₑ": 0.58, "effective_density_of_conduction_states_at_300_K_per_cm3": 1.1e+19, "conduction_bottom_at": "Γ", "distance_to_the_next_conduction_band_eV": 0.13, "hole_mass_mₑ": 4.8, "hole_density_of_states_mass_mₑ": 15, "effective_density_of_valence_states_at_300_K_per_cm3": 1.5e+21, "valence_top_at": "X", "distance_to_the_next_valence_band_eV": 0.0}, "structure": {"cell": {"a": 10.727}, "sites": [["Fr", "8c", 0.25, 0.25, 0.25], ["Cd", "4a", 0, 0, 0], ["Fe", "4b", 0.5, 0.5, 0.5], ["C", "24e", 0.3251, 0, 0], ["N", "24e", 0.2162, 0, 0]], "relaxed_in": "r²SCAN", "starting_structure": "a guess, made by putting other elements into another crystal's structure, with its cell estimated from like compounds, by learned potentials and a fit to DFT's volumes"}, "ground_state": {"method": "r²SCAN", "program": "dft", "energy_above_hull_meV_per_atom": 0, "magnetic_order": "none"}, "notes_on_the_results": {"notes": ["Two bands meet at the valence top, to within 5 meV."], "on_the_method": {"known_error": "We have no test on bands as narrow as its holes', whose masses depend strongly on the functional, and whose real carriers often hop as small polarons."}}, "run_times": {"this_property": ["r²SCAN single point with band energies, 2 runs (16 atoms, 3×3×3 k-mesh): 16 s (bands at 1 k-point) and 29 s (bands at 16 k-points) on 4 vCPUs (Intel Xeon).", "r²SCAN single point with band energies, 4 runs (16 atoms, 3×3×3 k-mesh): from 8 s (bands at 55 k-points) to 37 s (bands at 320 k-points) on 16 vCPUs (Intel Xeon), summing to 96 s.", "BoltzTraP2, band interpolation and Boltzmann transport (16 atoms, 9 bands, 125 irreducible k-points): 5 s on 4 vCPUs (Intel Xeon).", "Together these used 29 vCPU-minutes."]}}